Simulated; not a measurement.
{"material": "amorphous As₁₇Ge₅Te₇₈", "family": "chalcogenide glasses", "design": {"Ge": 5, "As": 17, "Sb": 0, "Si": 0, "Ga": 0, "chalcogens": {"Te": 100}}, "nominal_atomic_percent": {"As": 17, "Ge": 5, "Te": 78.0}, "method": "One small cell of this glass, which a learned potential quenched from the melt. r²SCAN-D3 in the DFT code relaxed the atoms without spin, in a cell whose volume the potential had set, and HSE06 was run on the result. A gap lies between a cell's highest filled and lowest empty levels at Γ. The gap without tail states leaves about four orbitals per hundred atoms out of each band. The formation energy is from the elements' crystals, with no correction. The quench is many orders of magnitude faster than any real melt's, and the glass has no hydrogen or pores, so a deposited film may be denser or lighter. This composition may crystallise or unmix when it is really melted. In tests r²SCAN-D3 lowered the potential's resting cells by 20 to 75 meV/atom, so the potential's structures are approximate.", "check_against_measurements": "None of these values has been checked against measurements.", "atoms_in_the_cell": {"As": 14, "Ge": 4, "Te": 63}, "shows_crystalline_order": false, "formation_energy_ev_per_atom": 0.103, "r2scan_gap_ev": 0.586, "r2scan_gap_without_tail_states_ev": 0.937, "hse06_gap_ev": 0.893, "hse06_gap_without_tail_states_ev": 1.26, "relaxation": {"converged": true, "steps": 20, "energy_change_ev": -3.636, "largest_force_left_ev_per_angstrom": 0.049}, "structure_from_the_learned_potential": {"cubic_cell_side_angstrom": 14.107, "positions_angstrom": {"As": [[3.146, 6.503, 0.493], [7.39, 7.39, 10.955], [5.907, 12.216, 13.14], [13.029, 9.54, 5.516], [2.721, 5.315, 6.032], [3.085, 10.226, 1.221], [7.103, 1.814, 7.929], [13.764, 5.727, 12.894], [4.978, 7.372, 10.209], [13.543, 0.264, 10.14], [9.007, 0.235, 7.586], [10.598, 9.557, 11.128], [5.11, 5.698, 6.777], [5.868, 13.467, 10.964]], "Ge": [[1.55, 5.822, 2.261], [0.062, 10.82, 8.781], [7.842, 10.064, 4.325], [6.139, 13.062, 5.529]], "Te": [[8.633, 9.217, 9.405], [0.645, 13.677, 3.905], [5.092, 8.159, 7.704], [4.377, 11.765, 4.073], [8.143, 5.212, 9.551], [1.631, 8.586, 13.813], [13.726, 10.82, 12.735], [3.541, 0.873, 11.409], [12.835, 2.073, 1.143], [1.173, 6.992, 8.265], [4.919, 11.491, 9.485], [5.436, 9.091, 0.889], [5.492, 4.52, 1.826], [4.966, 0.354, 7.404], [11.993, 13.192, 11.934], [3.284, 0.069, 3.266], [0.098, 8.696, 10.302], [0.546, 0.766, 6.472], [13.244, 6.226, 1.353], [2.106, 4.685, 12.985], [4.477, 2.139, 13.715], [0.3, 4.559, 9.259], [5.602, 8.646, 3.787], [13.693, 9.595, 2.979], [1.51, 3.278, 2.803], [9.8, 1.001, 11.495], [11.719, 11.71, 8.415], [11.566, 6.128, 7.309], [8.692, 13.053, 9.915], [12.567, 5.89, 4.586], [0.256, 12.625, 0.741], [8.348, 11.778, 2.43], [2.037, 7.285, 4.363], [0.624, 1.847, 11.902], [4.782, 4.358, 9.067], [3.782, 3.435, 4.384], [10.553, 0.567, 1.459], [9.283, 9.478, 0.941], [10.964, 5.625, 10.362], [8.994, 6.868, 6.608], [2.405, 2.973, 8.301], [8.644, 2.719, 0.906], [6.944, 6.099, 3.603], [10.556, 4.15, 3.86], [4.637, 9.661, 11.549], [12.212, 1.977, 5.889], [9.084, 11.044, 12.767], [1.235, 10.305, 6.54], [1.47, 12.713, 9.886], [9.803, 8.345, 4.338], [7.838, 3.716, 12.142], [7.404, 2.874, 5.528], [6.452, 0.34, 0.412], [7.686, 0.487, 4.06], [12.086, 11.807, 2.167], [6.509, 5.82, 13.357], [10.831, 2.024, 8.301], [9.993, 5.194, 1.325], [7.62, 11.236, 6.638], [12.289, 3.375, 12.738], [10.449, 7.331, 12.598], [3.289, 12.27, 13.659], [11.776, 11.862, 5.653]]}}, "structure_relaxed_by_dft": {"cubic_cell_side_angstrom": 14.107, "positions_angstrom": {"As": [[3.092, 6.662, 0.329], [7.269, 7.478, 10.738], [5.936, 12.211, 13.103], [12.964, 9.411, 5.697], [2.772, 5.381, 5.806], [3.256, 10.527, 1.213], [7.099, 1.744, 8.199], [13.599, 5.731, 12.778], [4.954, 7.507, 9.889], [13.735, 0.362, 10.129], [8.979, 0.098, 7.956], [10.55, 9.348, 11.383], [5.111, 5.862, 6.556], [5.976, 13.546, 10.958]], "Ge": [[1.571, 5.774, 2.054], [0.238, 10.89, 8.76], [7.998, 10.165, 4.187], [6.198, 13.089, 5.499]], "Te": [[8.697, 9.178, 9.445], [0.49, 13.552, 4.313], [5.002, 8.383, 7.441], [4.327, 11.972, 4.051], [8.209, 5.058, 9.673], [1.596, 8.804, 0.056], [13.669, 11.028, 12.662], [3.787, 1.778, 11.333], [12.631, 2.342, 0.953], [0.874, 7.1, 7.86], [5.045, 11.603, 9.469], [5.576, 9.334, 0.941], [5.572, 4.645, 1.506], [5.047, 0.183, 7.522], [12.118, 13.158, 11.805], [2.906, 0.037, 3.108], [0.484, 8.682, 10.177], [0.207, 0.681, 6.812], [13.207, 6.167, 1.2], [2.094, 5.155, 12.56], [4.127, 1.792, 14.061], [0.358, 4.653, 9.243], [5.729, 8.838, 3.681], [13.691, 9.232, 3.177], [1.4, 3.327, 2.904], [9.65, 1.369, 11.661], [11.822, 11.621, 8.355], [11.351, 6.331, 7.325], [8.649, 13.066, 10.433], [12.89, 5.459, 5.079], [0.312, 12.446, 0.808], [8.418, 12.132, 2.565], [2.304, 7.352, 4.043], [0.968, 1.997, 11.8], [4.758, 4.448, 8.776], [3.759, 3.352, 4.384], [10.439, 0.794, 1.319], [9.429, 9.142, 1.06], [10.802, 5.726, 10.427], [8.959, 6.404, 6.058], [2.376, 3.148, 8.098], [8.199, 2.647, 1.186], [7.461, 6.31, 2.813], [11.244, 3.523, 4.174], [4.547, 9.616, 11.423], [11.707, 1.373, 6.09], [9.49, 11.043, 13.144], [1.28, 10.185, 6.51], [1.657, 12.859, 9.793], [9.921, 8.352, 4.176], [7.702, 3.586, 12.224], [7.314, 2.946, 5.924], [6.26, 0.078, 0.74], [7.974, 0.495, 4.332], [12.166, 11.289, 2.144], [5.995, 5.801, 13.126], [10.681, 1.925, 8.799], [9.782, 4.927, 1.728], [7.538, 11.117, 6.572], [12.258, 3.25, 12.449], [10.148, 7.22, 12.9], [3.295, 12.185, 13.254], [11.833, 11.756, 5.558]]}}, "run_times": ["a learned potential's quench at 0.5 K/ps in LAMMPS, 4 melts to a run, 4 runs (400 atoms): 4,092 to 5,140 s each on 4 vCPUs (AMD EPYC, Intel Xeon).", "a learned potential's quench of 6 small cells in LAMMPS (81 atoms): 192 s on 4 vCPUs (AMD EPYC).", "r²SCAN-D3 relaxation, 6 runs (81 to 82 atoms): 263 to 586 s each on 16 vCPUs (AMD EPYC, Intel Xeon).", "r²SCAN-D3 single point, 6 runs (81 to 82 atoms): 9 to 17 s each on 16 vCPUs (AMD EPYC, Intel Xeon).", "HSE06 single point, 6 runs (81 to 82 atoms): 30 to 88 s each on 16 vCPUs (AMD EPYC, Intel Xeon)."]}